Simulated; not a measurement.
{"material": "Pnma PtSi(011) on R-3m Sr₂NBr(0001)", "family": "metals on semiconductors and insulators", "design": {"substrate": "Sr2NBr", "film": "PtSi", "fit": 1}, "method": "One abrupt interface between two stoichiometric slabs in vacuum, at 0 K, with the film strained to the substrate. Indices are on the axes of each space group's standard setting. Each crystal was relaxed beforehand in r²SCAN+rVV10 in VASP. The learned potential PET-MAD ranked its faces and endings, and with D3 chose the arrangement, and but for magnetic metals and some other magnets set the film's thinning and inner displacements and each slab's far face, which DFT holds as they are. r²SCAN+rVV10 in our DFT code (PAW, 480 eV, dipole correction) relaxed up to 6 Å on each side of the interface, and the same atoms of each slab alone, for up to three pairs of endings. The values are those of the pair with the highest work of separation less the cost of its two cuts, which is the potential's less what the bare slabs gain in DFT. Band edges are those of the unstrained bulk crystals in HSE06, plus any spin–orbit shift from r²SCAN in VASP, lined up by the atoms' potentials in each slab's middle, and followed to the interface along any field there.", "check_against_measurements": {"summary": "The barriers were compared with published measurements on 249 pairs, whatever face was measured and with a pair's two barriers related by its measured gap, and were 0.45 eV off for electrons and 0.53 for holes (root mean square), with the largest misses on wide gaps. Their differences between two substrates under one metal beat predicting none, though for electrons only narrowly without the gaps of over 5 eV, but those between two metals on one substrate didn't: they were 0.44 eV off against 0.38, though 70% of those measured at 0.2 eV or more had the right sign. The works were compared with those of 62 pairs, mostly from liquid drops on ceramics or glass and then raised by 28% (the median by which the solid metals' calculated surface energies exceed their liquids' measured surface tensions), and were 0.76 J/m² too high on average, most of all on nitrides, SiC and diamond, and their differences were worse than predicting none (1.04 against 0.54 J/m²). The dipole is unchecked. Where two metals' barriers were calculated to differ by 0.65 eV or more, the measured difference was typically a third of that, so a ranking of metals is the calculation's, and may not hold in real contacts. The 25 electron barriers that were calculated at 0.6 eV or less, with 1.5 eV or more for holes, were 0.5 eV too low on average. About a fifth of the library was added after this comparison: most of its magnets, ordered alloys and semimetals, every crystal of over 24 atoms, and those with Pr, Nd or a noble gas. Eleven electron barriers with those metals, seven of them Cr's, were then 0.77 eV off, or 0.43 without Cr on BN, which was 2.2 eV too low. Three more were stopped unfinished.", "properties": {"electron barrier": {"bar": "missed, with an error in a change of substrate of 0.63 eV, against a bar of 0.40 and 1.31 for predicting no change", "least_change_taken_as_resolved": "0.65 eV"}, "hole barrier": {"bar": "missed, with an error in a change of substrate of 0.80 eV, against a bar of 0.40 and 1.71 for predicting no change", "least_change_taken_as_resolved": "0.8 eV"}}, "failed": {"a barrier's change between two metals on one substrate": "an error of 0.44 eV, against a bar of 0.40 and 0.38 for predicting no change", "work of separation": "an error in a change of 1.04 J/m², against a bar of 0.45 and 0.54 for predicting no change"}}, "known_limit": "Against measurements of liquid metals on crystals with a gap, this method's works of separation did worse than predicting no change. They are those of ideal, clean faces, and can be many times the measured ones, above all on diamond, SiC and nitrides. Our DFT code often warns that a k-mesh, which is shifted off Γ, lacks the crystal's symmetry. For 107 bulk crystals with that warning, the HSE06 gaps were within 0.1 eV of VASP's. Its effect on the slabs is untested.", "warnings": ["Nothing tests how far the two crystals would react in time, or whether this interface could be grown. Other faces, endings or oxygen contents can give very different values."], "caution": "Some of these results are doubtful; see the notes after them.", "substrate": {"formula": "Sr2NBr", "space_group": "R-3m", "lattice_lengths_A": [3.923, 3.923, 21.849], "face": "(0001)", "cells_in_the_ending": 2, "outer_planes_before_relaxing": "Br, Sr₂ at 2.3 Å", "on_the_relaxed_bare_face": "each element's outermost atom lies at a depth of 0.0 Å for Br, 2.1 Å for Sr and 3.5 Å for N", "hse06_gap_eV": 2.88, "r2scan_rvv10_gap_without_spin_orbit_coupling_eV": 2.2, "spin_orbit_coupling_included": true, "bare_ionisation_energy_eV": 5.74, "bare_electron_affinity_eV": 2.86}, "film": {"formula": "PtSi", "space_group": "Pnma", "lattice_lengths_A": [5.611, 3.606, 5.932], "face": "(011)", "cells_in_the_ending": 1, "outer_planes_before_relaxing": "Si₂, Pt₂ at 0.9 Å, Pt₂ at 1.2 Å, Si₂ at 2.1 Å", "on_the_relaxed_bare_face": "each element's outermost atom lies at a depth of 0.0 Å for Si and 0.9 Å for Pt", "note": "The lattice lengths are the unstrained crystal's, and the bare levels the strained film's.", "bare_work_function_eV": 5.01}, "fit": "2 cells of PtSi(011) on 6 of Sr₂NBr(0001), with [01-1] along [1-100], in 80.0 Å² and 136 atoms; the film is strained by +4.9% and −2.1% in the plane and −1.3% along its normal", "values": {"electron_barrier_eV": 1.51, "hole_barrier_eV": 1.37, "work_of_separation_J_per_m2": 0.35, "shortest_distance_across_A": 2.5, "interface_dipole_eV": 0.64}, "standard_errors": {}, "definitions": {"electron_barrier_eV": "The substrate's conduction edge less the Fermi level.", "hole_barrier_eV": "The Fermi level less the substrate's valence edge.", "work_of_separation_J_per_m2": "The energy to part the interface into two relaxed slabs, with the film still strained.", "shortest_distance_across_A": "The shortest distance between an atom of the substrate and one of the film.", "interface_dipole_eV": "How far joining raises the film's levels against the substrate's, from where a common vacuum level puts them."}, "search": ["the learned potential PET-MAD, with D3's dispersion, relaxed 32 placings, and has a work of separation of 0.32 J/m² for this one", "Sr₂NBr(0001) is made neutral by a partly filled outer plane, and ends, before relaxing and in 2 cells of its face, in Br, Sr₂ at 2.3 Å", "PtSi ends, before relaxing and in one cell of its face, in Si₂, Pt₂ at 0.9 Å, Pt₂ at 1.2 Å, Si₂ at 2.1 Å"], "other_endings": [], "bonding": "shortest distance across 2.50 Å (Si–Br, the film's atom first); contacts within 1.17 times their covalent radii and 0.7 Å of both atoms' shortest: Si–Br 2.5 per nm² at 2.50–2.51 Å", "structure": {"cell_A": [[-5.885, -3.397, 0.0], [5.885, -10.192, 0.0], [0.0, 0.0, 48.0]], "symbols": "Br Sr Sr N N Sr Sr Br Br Sr Sr N N Sr Sr Br Br Sr Sr N N Sr Sr Br Br Sr Sr N N Sr Sr Br Br Sr Sr N N Sr Sr Br Br Sr Sr N N Sr Sr Br Br Sr Sr N N Sr Sr Br Br Sr Sr N N Sr Sr Br Br Sr Sr N N Sr Sr Br Si Si Pt Pt Pt Pt Si Si Si Si Pt Pt Pt Pt Si Si Si Si Pt Pt Pt Pt Si Si Si Si Pt Pt Pt Pt Si Si Si Si Pt Pt Pt Pt Si Si Si Si Pt Pt Pt Pt Si Si Si Si Pt Pt Pt Pt Si Si Si Si Pt Pt Pt Pt Si Si", "substrate_atoms": 72, "positions_from_the_learned_potential_A": [[1.91, -5.69, 6.96], [0.05, -6.77, 9.14], [1.9, -3.43, 9.05], [-0.02, -4.54, 10.47], [-1.95, -7.92, 10.42], [-1.98, -5.67, 11.75], [1.98, -5.65, 11.77], [-3.92, -6.79, 14.07], [-0.0, -6.79, 14.07], [-0.0, -4.53, 16.38], [-1.96, -7.93, 16.38], [1.96, -5.66, 17.71], [-1.96, -5.66, 17.71], [-0.0, -6.79, 19.04], [-3.92, -6.79, 19.04], [-1.96, -7.93, 21.35], [-0.0, -4.53, 21.35], [1.95, -5.65, 23.64], [-1.97, -5.67, 23.64], [-1.95, -10.17, 24.95], [-0.05, -6.81, 24.93], [1.94, -7.9, 26.23], [-2.01, -7.93, 26.34], [1.94, -5.76, 28.32], [-0.05, -2.29, 6.96], [-1.92, -3.37, 9.14], [-0.06, -0.03, 9.05], [3.91, -11.33, 10.47], [-3.91, -4.52, 10.42], [-3.94, -2.28, 11.75], [0.02, -2.26, 11.77], [-5.88, -3.4, 14.07], [-1.96, -3.4, 14.07], [-1.96, -1.13, 16.38], [-3.92, -4.53, 16.38], [-0.0, -2.26, 17.71], [-3.92, -2.26, 17.71], [-1.96, -3.4, 19.04], [-5.88, -3.4, 19.04], [-3.92, -4.53, 21.35], [-1.96, -1.13, 21.35], [0.0, -2.27, 23.69], [-3.93, -2.28, 23.66], [-3.91, -6.79, 24.99], [-1.99, -3.4, 24.99], [-0.02, -4.59, 26.34], [-3.88, -4.58, 26.36], [-0.01, -2.3, 28.34], [3.88, -9.09, 6.96], [2.01, -10.17, 9.14], [3.86, -6.83, 9.05], [1.94, -7.94, 10.47], [0.01, -11.32, 10.42], [-0.02, -9.07, 11.75], [3.94, -9.05, 11.77], [-1.96, -10.19, 14.07], [1.96, -10.19, 14.07], [1.96, -7.93, 16.38], [-0.0, -11.32, 16.38], [3.92, -9.06, 17.71], [-0.0, -9.06, 17.71], [1.96, -10.19, 19.04], [-1.96, -10.19, 19.04], [-0.0, -11.32, 21.35], [1.96, -7.93, 21.35], [3.94, -9.05, 23.67], [-0.02, -9.07, 23.63], [-5.86, -3.4, 25.04], [1.95, -10.22, 24.95], [3.91, -11.32, 26.29], [0.05, -11.3, 26.35], [3.84, -8.98, 28.23], [0.93, -7.37, 41.04], [-2.46, -8.31, 41.03], [1.15, -5.04, 40.3], [-0.33, -9.28, 40.3], [-1.22, -6.48, 40.03], [0.18, -2.12, 40.01], [-0.99, -4.13, 39.38], [-3.54, -6.49, 39.37], [-0.5, -8.16, 38.2], [2.03, -5.76, 38.2], [-0.24, -5.87, 37.37], [-1.73, -10.08, 37.37], [-2.73, -7.2, 37.13], [-1.18, -3.07, 37.14], [-2.46, -4.9, 36.26], [0.93, -3.99, 36.25], [-1.99, -9.02, 35.21], [0.53, -6.6, 35.2], [-1.71, -6.76, 34.32], [2.64, -7.5, 34.35], [1.69, -4.71, 34.09], [-2.7, -3.88, 34.14], [-3.89, -5.82, 33.32], [-0.59, -4.82, 33.25], [2.43, -6.37, 32.12], [-0.89, -7.42, 32.01], [-3.21, -7.42, 31.4], [1.31, -8.45, 31.45], [0.29, -5.49, 31.14], [-4.04, -4.64, 31.27], [0.53, -3.13, 30.6], [-2.01, -5.61, 30.1], [-2.01, -2.27, 41.04], [-5.4, -3.22, 41.03], [4.09, -10.14, 40.3], [-3.27, -4.18, 40.3], [1.72, -11.58, 40.03], [3.13, -7.22, 40.01], [1.95, -9.23, 39.38], [-0.6, -11.58, 39.37], [-3.45, -3.06, 38.2], [-0.91, -0.67, 38.2], [2.7, -10.96, 37.37], [-4.67, -4.98, 37.37], [0.21, -12.29, 37.13], [1.76, -8.17, 37.14], [0.49, -10.0, 36.26], [3.87, -9.09, 36.25], [-4.91, -3.93, 35.22], [-2.4, -1.52, 35.21], [1.22, -11.84, 34.37], [-0.27, -2.43, 34.4], [4.63, -9.81, 34.13], [0.22, -8.96, 34.12], [-0.97, -10.9, 33.32], [2.33, -9.87, 33.32], [-0.47, -1.31, 32.18], [-3.83, -2.33, 32.11], [-0.24, -12.56, 31.51], [-1.65, -3.32, 31.51], [3.27, -10.63, 31.29], [-1.11, -9.76, 31.23], [3.53, -8.3, 30.61], [0.99, -10.76, 30.21]], "relaxed_positions_A": [[1.91, -5.69, 6.96], [0.05, -6.77, 9.14], [1.9, -3.43, 9.05], [-0.02, -4.54, 10.47], [-1.95, -7.92, 10.42], [-1.98, -5.67, 11.75], [1.98, -5.65, 11.77], [-3.92, -6.79, 14.07], [0.0, -6.79, 14.07], [0.0, -4.53, 16.38], [-1.96, -7.93, 16.38], [1.96, -5.66, 17.71], [-1.96, -5.66, 17.71], [0.0, -6.79, 19.04], [-3.92, -6.79, 19.04], [-1.96, -7.93, 21.35], [0.0, -4.53, 21.35], [1.96, -5.64, 23.63], [-1.96, -5.66, 23.65], [-1.94, -10.17, 24.93], [-0.03, -6.79, 24.93], [1.95, -7.89, 26.22], [-2.0, -7.92, 26.33], [1.96, -5.75, 28.31], [-0.05, -2.29, 6.96], [-1.92, -3.37, 9.14], [-0.06, -0.03, 9.05], [3.91, -11.33, 10.47], [-3.91, -4.52, 10.42], [-3.94, -2.28, 11.75], [0.02, -2.26, 11.77], [-5.88, -3.4, 14.07], [-1.96, -3.4, 14.07], [-1.96, -1.13, 16.38], [-3.92, -4.53, 16.38], [0.0, -2.26, 17.71], [-3.92, -2.26, 17.71], [-1.96, -3.4, 19.04], [-5.88, -3.4, 19.04], [-3.92, -4.53, 21.35], [-1.96, -1.13, 21.35], [0.0, -2.27, 23.68], [-3.92, -2.27, 23.64], [-3.91, -6.78, 24.98], [-1.98, -3.4, 24.98], [0.01, -4.57, 26.33], [-3.9, -4.55, 26.32], [-0.03, -2.26, 28.35], [3.88, -9.09, 6.96], [2.01, -10.17, 9.14], [3.86, -6.83, 9.05], [1.94, -7.94, 10.47], [0.01, -11.32, 10.42], [-0.02, -9.07, 11.75], [3.94, -9.05, 11.77], [-1.96, -10.19, 14.07], [1.96, -10.19, 14.07], [1.96, -7.93, 16.38], [0.0, -11.32, 16.38], [3.92, -9.06, 17.71], [0.0, -9.06, 17.71], [1.96, -10.19, 19.04], [-1.96, -10.19, 19.04], [0.0, -11.32, 21.35], [1.96, -7.93, 21.35], [3.93, -9.05, 23.65], [-0.02, -9.05, 23.62], [-5.87, -3.39, 25.01], [1.96, -10.21, 24.93], [3.9, -11.31, 26.28], [0.03, -11.29, 26.3], [3.88, -8.97, 28.23], [0.97, -7.36, 41.14], [-2.42, -8.31, 41.13], [1.19, -5.03, 40.39], [-0.29, -9.27, 40.4], [-1.18, -6.47, 40.12], [0.22, -2.11, 40.11], [-0.95, -4.13, 39.47], [-3.51, -6.48, 39.47], [-0.47, -8.15, 38.3], [2.07, -5.76, 38.29], [-0.21, -5.86, 37.47], [-1.69, -10.07, 37.47], [-2.69, -7.19, 37.22], [-1.14, -3.06, 37.24], [-2.42, -4.9, 36.35], [0.96, -3.99, 36.35], [-2.0, -9.06, 35.28], [0.53, -6.64, 35.28], [-1.7, -6.8, 34.38], [2.65, -7.49, 34.32], [1.66, -4.72, 34.2], [-2.7, -3.88, 34.23], [-3.85, -5.84, 33.4], [-0.61, -4.81, 33.37], [2.44, -6.39, 32.09], [-0.9, -7.44, 32.04], [-3.22, -7.43, 31.5], [1.3, -8.46, 31.49], [0.27, -5.48, 31.29], [-4.04, -4.67, 31.34], [0.53, -3.15, 30.63], [-1.99, -5.58, 30.17], [-1.98, -2.27, 41.14], [-5.36, -3.21, 41.13], [4.13, -10.13, 40.39], [-3.23, -4.18, 40.4], [1.76, -11.57, 40.12], [3.16, -7.21, 40.11], [1.99, -9.22, 39.47], [-0.57, -11.58, 39.47], [-3.41, -3.06, 38.3], [-0.87, -0.66, 38.29], [2.74, -10.96, 37.47], [-4.63, -4.97, 37.47], [0.25, -12.29, 37.22], [1.8, -8.16, 37.24], [0.52, -9.99, 36.35], [3.9, -9.08, 36.35], [-4.93, -3.95, 35.29], [-2.4, -1.54, 35.29], [1.22, -11.86, 34.43], [-0.27, -2.42, 34.39], [4.6, -9.81, 34.22], [0.23, -8.98, 34.21], [-0.94, -10.92, 33.37], [2.32, -9.88, 33.39], [-0.48, -1.32, 32.18], [-3.84, -2.34, 32.15], [-0.25, -12.58, 31.58], [-1.67, -3.34, 31.56], [3.25, -10.64, 31.37], [-1.09, -9.8, 31.27], [3.54, -8.33, 30.62], [0.99, -10.75, 30.21]], "largest_force_eV_per_A": 0.034}, "notes_on_the_results": {"warnings": ["Sr₂NBr's bare levels, and so the dipole, are those of its partly filled plane, and may be far from a real surface's. So may the line-up, where the crystals hardly bond."]}, "run_times": ["structure search with the learned potential PET-MAD and D3 (136 atoms): 150 s on 16 vCPUs (Intel Xeon).", "r²SCAN+rVV10 potentials and edges of a bulk crystal in our DFT code (4 atoms): 6 s on 16 vCPUs (Intel Xeon).", "HSE06 band edges of a bulk crystal in our DFT code (4 atoms): 7 s on 16 vCPUs (AMD EPYC).", "r²SCAN+rVV10 relaxation of a slab in our DFT code, 3 runs (64 to 136 atoms): 83 to 517 s each on 16 vCPUs (AMD EPYC).", "r²SCAN+rVV10 single point of a slab in our DFT code (136 atoms): 248 s on 60 vCPUs (AMD EPYC).", "r²SCAN+rVV10 single point of a slab in our DFT code, 2 runs (64 to 72 atoms): 105 to 147 s each on 16 vCPUs (AMD EPYC)."]}